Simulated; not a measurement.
{"material": "Fm-3m Mg₂Si(110) on P2₁2₁2₁ Ag₂SiO₃(011)", "family": "junctions of semiconductors and insulators", "design": {"substrate": "Ag2SiO3", "film": "Mg2Si", "fit": 1}, "method": "One abrupt interface between two stoichiometric slabs in vacuum, at 0 K, with the film strained to the substrate. Indices are on the axes of each space group's standard setting. Each crystal was relaxed beforehand in r²SCAN+rVV10 in VASP. The learned potential PET-MAD ranked its faces and endings, and with D3 chose the arrangement, and but for magnetic metals and some other magnets set the film's thinning and inner displacements and each slab's far face, which DFT holds as they are. r²SCAN+rVV10 in our DFT code (PAW, 480 eV, dipole correction) relaxed up to 6 Å on each side of the interface, and the same atoms of each slab alone, for up to three pairs of endings. The values are those of the pair with the highest work of separation less the cost of its two cuts, which is the potential's less what the bare slabs gain in DFT. Band edges are those of the unstrained bulk crystals in HSE06, plus any spin–orbit shift from r²SCAN in VASP, lined up by the atoms' potentials in each slab's middle, and followed to the interface along any field there.", "check_against_measurements": {"summary": "The valence offsets were compared with published measurements on 103 pairs, whatever face was measured, and the conduction offsets on 40, many of them derived from measured gaps. They were 0.91 and 0.93 eV off (root mean square). Half of the valence offsets were within 0.38 eV, but 19 missed by over 1 eV, and the worst by 3.9 eV. Sorted afterwards, those with a face that is said to be made neutral by a partly filled plane, or with a warning of a field, did no better than predicting no change, and those with a gap of over 6 eV were about 1.2 eV off. The work and the dipole are unchecked. About a fifth of the library was added after this comparison: most of its magnets, ordered alloys and semimetals, every crystal of over 24 atoms, and those with Pr, Nd or a noble gas.", "properties": {"valence offset": {"bar": "missed, with a mean error in a change of 0.92 eV, against a bar of 0.35 and 1.76 for predicting no change", "least_change_taken_as_resolved": "0.95 eV"}, "conduction offset": {"bar": "missed, with a mean error in a change of 0.70 eV, against a bar of 0.35 and 1.42 for predicting no change", "least_change_taken_as_resolved": "0.95 eV"}}}, "known_limit": "Our DFT code often warns that a k-mesh, which is shifted off Γ, lacks the crystal's symmetry. For 107 bulk crystals with that warning, the HSE06 gaps were within 0.1 eV of VASP's. Its effect on the slabs is untested.", "warnings": ["Nothing tests how far the two crystals would react in time, or whether this interface could be grown. Other faces, endings or oxygen contents can give very different values."], "caution": "Some of these results are doubtful; see the notes after them.", "substrate": {"formula": "Ag2SiO3", "space_group": "P2_12_12_1", "lattice_lengths_A": [4.551, 6.998, 9.953], "face": "(011)", "cells_in_the_ending": 1, "outer_planes_before_relaxing": "Ag, Ag at 0.4 Å, O₂ at 1.0 Å, AgO at 1.3 Å (the cut goes through a plane of Ag₂, and leaves it partly filled, with Ag)", "on_the_relaxed_bare_face": "each element's outermost atom lies at a depth of 0.0 Å for Ag, 0.3 Å for O and 1.1 Å for Si", "hse06_gap_eV": 2.02, "r2scan_rvv10_gap_without_spin_orbit_coupling_eV": 0.99, "spin_orbit_coupling_included": true, "bare_ionisation_energy_eV": 6.21, "bare_electron_affinity_eV": 4.19}, "film": {"formula": "Mg2Si", "space_group": "Fm-3m", "lattice_lengths_A": [6.322, 6.322, 6.322], "face": "(110)", "cells_in_the_ending": 1, "outer_planes_before_relaxing": "Mg₂Si, Mg₂Si at 2.2 Å", "on_the_relaxed_bare_face": "each element's outermost atom lies at a depth of 0.0 Å for Si and 0.1 Å for Mg", "note": "The lattice lengths are the unstrained crystal's, and the bare levels the strained film's.", "hse06_gap_eV": 0.54, "r2scan_rvv10_gap_without_spin_orbit_coupling_eV": 0.4, "spin_orbit_coupling_included": false, "bare_ionisation_energy_eV": 4.26, "bare_electron_affinity_eV": 3.73}, "fit": "2 cells of Mg₂Si(110) on 1 of Ag₂SiO₃(011), with [1-10] along [100], in 55.4 Å² and 156 atoms; the film is strained by +1.8% and −3.8% in the plane and +0.6% along its normal", "values": {"valence_offset_eV": 1.67, "conduction_offset_eV": 0.18, "work_of_separation_J_per_m2": 2.6, "shortest_distance_across_A": 1.97, "interface_dipole_eV": -0.28, "alignment": "staggered (type II), with the lower conduction edge in Ag₂SiO₃ and the higher valence edge in Mg₂Si"}, "standard_errors": {"valence_offset_eV": 0.2, "conduction_offset_eV": 0.2, "interface_dipole_eV": 0.2}, "definitions": {"valence_offset_eV": "The film's valence edge less the substrate's.", "conduction_offset_eV": "The film's conduction edge less the substrate's.", "work_of_separation_J_per_m2": "The energy to part the interface into two relaxed slabs, with the film still strained.", "shortest_distance_across_A": "The shortest distance between an atom of the substrate and one of the film.", "interface_dipole_eV": "How far joining raises the film's levels against the substrate's, from where a common vacuum level puts them.", "standard_errors": "Rough allowances for tied endings, a field in a slab, charge in r²SCAN's bands or a semimetal's gap on the k-mesh. They aren't statistical, and leave out the method's own error."}, "search": ["the learned potential PET-MAD, with D3's dispersion, relaxed 30 placings of 3 pairs of endings, and has a work of separation of 2.75 J/m² for this one", "Ag₂SiO₃ ends, before relaxing and in one cell of its face, in Ag, Ag at 0.4 Å, O₂ at 1.0 Å, AgO at 1.3 Å (the cut goes through a plane of Ag₂, and leaves it partly filled, with Ag)", "Mg₂Si ends, before relaxing and in one cell of its face, in Mg₂Si, Mg₂Si at 2.2 Å"], "other_endings": ["in the same DFT with Ag₂SiO₃ ending in Ag, Ag at 0.4 Å, O₂ at 1.4 Å, AgO at 1.7 Å (the cut goes through a plane of Ag₂, and leaves it partly filled, with Ag), which ranks 0.12 J/m² behind: valence offset +1.45 eV, conduction offset −0.03 eV, dipole +0.23 eV and work of separation 2.48 J/m², with a bare ionisation energy of 5.48 eV for Ag₂SiO₃ and Mg–O nearest across (its joined cell's furthest atom, of Ag, moved 1.61 Å; less sure, for a rearranged joined cell and the start of a reaction or of mixing)"], "bonding": "shortest distance across 1.97 Å (Mg–O, the film's atom first); contacts within 1.17 times their covalent radii and 0.7 Å of both atoms' shortest: Mg–O 10.8 per nm² at 1.97–2.36 Å, Si–Ag 9.0 per nm² at 2.47–2.74 Å, Mg–Ag 9.0 per nm² at 2.57–2.85 Å", "structure": {"cell_A": [[4.551, 0.0, 0.0], [0.0, 12.166, 0.0], [0.0, 0.0, 57.6]], "symbols": "Ag Ag O O O Ag Si Ag O O Si O O Si O O Ag Si Ag O O O Ag Ag Ag Ag O O O Ag Si Ag O O Si O O Si O O Ag Si Ag O O O Ag Ag Ag Ag O O O Ag Si Ag O O Si O O Si O O Ag Si Ag O O O Ag Ag Ag Ag O O O Ag Si Ag O O Si O O Si O O Ag Si Ag O O O Ag Ag Mg Mg Si Mg Mg Si Mg Mg Si Mg Mg Si Mg Mg Si Mg Mg Si Mg Mg Si Mg Mg Si Mg Mg Si Mg Mg Si Mg Mg Si Mg Mg Si Mg Mg Si Mg Mg Si Mg Mg Si Mg Mg Si Mg Mg Si Mg Mg Si Mg Mg Si Mg Mg Si", "substrate_atoms": 96, "positions_from_the_learned_potential_A": [[0.29, 8.11, 7.04], [4.37, 3.55, 7.06], [4.25, 0.27, 7.3], [0.98, 10.03, 7.36], [0.19, 6.08, 7.4], [2.68, 1.46, 7.85], [0.28, 11.23, 8.17], [2.41, 8.59, 8.55], [1.28, 2.84, 8.68], [3.0, 4.78, 8.66], [4.19, 5.88, 8.89], [1.41, 11.86, 9.24], [3.71, 10.57, 9.22], [1.9, 4.03, 9.6], [0.74, 5.16, 9.9], [3.62, 7.14, 9.75], [4.43, 1.77, 10.07], [2.54, 11.18, 10.21], [0.46, 8.57, 10.68], [2.54, 3.5, 10.97], [3.2, 0.21, 11.09], [1.94, 10.04, 11.17], [2.4, 6.65, 11.69], [1.83, 1.54, 12.12], [4.1, 4.4, 12.12], [0.1, 11.48, 12.5], [4.14, 8.02, 12.97], [0.93, 5.72, 13.22], [0.41, 2.53, 13.39], [2.72, 9.54, 13.47], [0.23, 6.97, 14.0], [2.18, 4.15, 14.28], [1.35, 11.02, 14.33], [3.18, 0.79, 14.34], [4.32, 1.92, 14.72], [1.38, 7.71, 14.93], [3.65, 6.38, 15.04], [2.04, 0.0, 15.25], [0.9, 1.13, 15.63], [3.62, 3.07, 15.64], [4.45, 9.94, 15.69], [2.51, 7.12, 15.97], [0.45, 4.55, 16.5], [2.69, 11.56, 16.58], [3.2, 8.37, 16.75], [1.86, 6.07, 17.0], [2.37, 2.6, 17.47], [1.83, 9.69, 17.85], [4.1, 0.38, 17.85], [0.1, 7.46, 18.23], [4.14, 3.99, 18.7], [0.93, 1.69, 18.95], [0.41, 10.67, 19.11], [2.72, 5.52, 19.19], [0.23, 2.94, 19.72], [2.18, 0.12, 20.0], [1.35, 6.99, 20.06], [3.18, 8.93, 20.06], [4.32, 10.06, 20.45], [1.38, 3.68, 20.65], [3.65, 2.35, 20.77], [2.04, 8.15, 20.97], [0.9, 9.27, 21.36], [3.62, 11.21, 21.36], [4.45, 5.91, 21.42], [2.51, 3.09, 21.7], [0.45, 0.52, 22.23], [2.69, 7.54, 22.31], [3.2, 4.35, 22.47], [1.86, 2.04, 22.72], [2.37, 10.75, 23.19], [1.83, 5.66, 23.57], [4.1, 8.52, 23.57], [0.21, 3.35, 23.99], [4.05, 0.1, 24.6], [0.79, 9.94, 24.71], [0.19, 6.48, 24.57], [2.69, 1.68, 25.12], [0.15, 11.17, 25.55], [2.04, 8.44, 25.57], [1.32, 2.98, 26.28], [3.13, 4.79, 25.85], [4.18, 6.05, 25.99], [1.3, 11.77, 26.56], [3.62, 10.6, 26.69], [1.96, 4.33, 26.88], [0.83, 5.51, 26.98], [3.42, 7.28, 26.72], [0.59, 1.73, 27.98], [2.54, 11.49, 27.56], [4.37, 8.96, 28.27], [2.6, 4.24, 28.4], [2.99, 0.78, 28.07], [2.29, 10.65, 28.94], [1.91, 7.29, 28.35], [0.76, 4.06, 30.56], [0.3, 3.03, 50.42], [0.3, 5.87, 50.42], [2.58, 4.45, 50.56], [2.58, 5.95, 48.29], [2.58, 2.96, 48.3], [0.3, 7.5, 48.29], [0.3, 2.94, 46.02], [0.3, 5.97, 46.02], [2.58, 4.45, 46.02], [2.58, 5.98, 43.77], [2.58, 2.93, 43.78], [0.3, 7.49, 43.77], [0.3, 2.94, 41.53], [0.3, 5.97, 41.53], [2.58, 4.45, 41.53], [2.58, 5.98, 39.28], [2.58, 2.93, 39.28], [0.3, 7.49, 39.28], [0.3, 2.94, 37.03], [0.3, 5.97, 37.03], [2.58, 4.45, 37.03], [2.58, 6.0, 34.76], [2.54, 2.94, 34.79], [0.31, 7.52, 34.8], [0.19, 2.87, 32.73], [0.31, 6.0, 32.57], [2.58, 4.5, 32.54], [2.99, 5.49, 29.95], [2.88, 2.48, 29.2], [0.29, 7.42, 30.22], [0.3, 9.11, 50.42], [0.3, 11.95, 50.42], [2.58, 10.54, 50.56], [2.58, 12.04, 48.29], [2.58, 9.04, 48.3], [0.3, 1.41, 48.29], [0.3, 9.02, 46.02], [0.3, 12.05, 46.02], [2.58, 10.54, 46.02], [2.58, 12.06, 43.77], [2.58, 9.01, 43.78], [0.3, 1.41, 43.77], [0.3, 9.02, 41.53], [0.3, 12.05, 41.53], [2.58, 10.54, 41.53], [2.58, 12.06, 39.28], [2.58, 9.01, 39.28], [0.3, 1.41, 39.28], [0.3, 9.02, 37.03], [0.3, 12.05, 37.03], [2.58, 10.54, 37.03], [2.59, 12.04, 34.79], [2.59, 9.02, 34.78], [0.3, 1.37, 34.85], [0.31, 8.99, 32.52], [0.38, 12.04, 32.57], [2.62, 10.51, 32.54], [2.73, 12.11, 30.27], [2.42, 9.14, 30.23], [0.5, 1.49, 30.48]], "relaxed_positions_A": [[0.29, 8.11, 7.04], [4.37, 3.55, 7.06], [4.25, 0.27, 7.3], [0.98, 10.03, 7.36], [0.19, 6.08, 7.4], [2.68, 1.46, 7.85], [0.28, 11.23, 8.17], [2.41, 8.59, 8.55], [1.28, 2.84, 8.68], [3.0, 4.78, 8.66], [4.19, 5.88, 8.89], [1.41, 11.86, 9.24], [3.71, 10.57, 9.22], [1.9, 4.03, 9.6], [0.74, 5.16, 9.9], [3.62, 7.14, 9.75], [4.43, 1.77, 10.07], [2.54, 11.18, 10.21], [0.46, 8.57, 10.68], [2.54, 3.5, 10.97], [3.2, 0.21, 11.09], [1.94, 10.04, 11.17], [2.4, 6.65, 11.69], [1.83, 1.54, 12.12], [4.1, 4.4, 12.12], [0.1, 11.48, 12.5], [4.14, 8.02, 12.97], [0.93, 5.72, 13.22], [0.41, 2.53, 13.39], [2.72, 9.54, 13.47], [0.23, 6.97, 14.0], [2.18, 4.15, 14.28], [1.35, 11.02, 14.33], [3.18, 0.79, 14.34], [4.32, 1.92, 14.72], [1.38, 7.71, 14.93], [3.65, 6.38, 15.04], [2.04, 0.0, 15.25], [0.9, 1.13, 15.63], [3.62, 3.07, 15.64], [4.45, 9.94, 15.69], [2.51, 7.12, 15.97], [0.45, 4.55, 16.5], [2.69, 11.56, 16.58], [3.2, 8.37, 16.75], [1.86, 6.07, 17.0], [2.37, 2.6, 17.47], [1.83, 9.69, 17.85], [4.1, 0.38, 17.85], [0.1, 7.46, 18.23], [4.14, 3.99, 18.7], [0.93, 1.69, 18.95], [0.41, 10.67, 19.11], [2.72, 5.52, 19.19], [0.23, 2.94, 19.72], [2.18, 0.12, 20.0], [1.35, 6.99, 20.06], [3.18, 8.93, 20.06], [4.32, 10.06, 20.45], [1.38, 3.68, 20.65], [3.65, 2.35, 20.77], [2.04, 8.15, 20.97], [0.9, 9.27, 21.36], [3.62, 11.21, 21.36], [4.45, 5.91, 21.42], [2.51, 3.09, 21.7], [0.45, 0.52, 22.23], [2.69, 7.54, 22.31], [3.2, 4.35, 22.47], [1.86, 2.04, 22.72], [2.37, 10.75, 23.19], [1.83, 5.66, 23.57], [4.1, 8.52, 23.57], [0.2, 3.36, 24.01], [4.04, 0.09, 24.55], [0.79, 9.95, 24.69], [0.2, 6.52, 24.54], [2.71, 1.67, 25.12], [0.13, 11.17, 25.53], [2.04, 8.44, 25.55], [1.34, 3.0, 26.21], [3.14, 4.82, 25.79], [4.19, 6.07, 25.96], [1.27, 11.77, 26.54], [3.59, 10.59, 26.64], [1.98, 4.34, 26.84], [0.85, 5.52, 26.93], [3.44, 7.3, 26.68], [0.57, 1.78, 27.94], [2.52, 11.48, 27.55], [4.38, 8.99, 28.27], [2.62, 4.24, 28.34], [2.99, 0.76, 28.05], [2.28, 10.62, 28.91], [1.92, 7.3, 28.31], [0.72, 4.11, 30.55], [0.29, 3.06, 50.47], [0.29, 5.89, 50.46], [2.57, 4.48, 50.61], [2.57, 5.98, 48.34], [2.57, 2.98, 48.34], [0.29, 7.52, 48.33], [0.29, 2.96, 46.07], [0.29, 5.99, 46.07], [2.57, 4.48, 46.07], [2.57, 6.0, 43.82], [2.57, 2.95, 43.82], [0.29, 7.52, 43.82], [0.29, 2.96, 41.57], [0.29, 5.99, 41.57], [2.57, 4.48, 41.57], [2.57, 6.0, 39.32], [2.57, 2.95, 39.32], [0.29, 7.52, 39.32], [0.29, 2.96, 37.07], [0.29, 5.99, 37.07], [2.57, 4.48, 37.07], [2.56, 6.02, 34.8], [2.53, 2.95, 34.83], [0.3, 7.55, 34.83], [0.18, 2.9, 32.75], [0.28, 6.01, 32.62], [2.54, 4.52, 32.55], [2.95, 5.51, 29.93], [2.85, 2.48, 29.19], [0.31, 7.39, 30.19], [0.29, 9.14, 50.47], [0.29, 11.98, 50.46], [2.57, 10.56, 50.61], [2.57, 12.06, 48.34], [2.57, 9.06, 48.34], [0.29, 1.44, 48.33], [0.29, 9.04, 46.07], [0.29, 12.08, 46.07], [2.57, 10.56, 46.07], [2.57, 12.08, 43.82], [2.57, 9.04, 43.82], [0.29, 1.43, 43.82], [0.29, 9.04, 41.57], [0.29, 12.08, 41.57], [2.57, 10.56, 41.57], [2.57, 12.08, 39.32], [2.57, 9.04, 39.32], [0.29, 1.43, 39.32], [0.29, 9.04, 37.07], [0.29, 12.08, 37.07], [2.57, 10.56, 37.07], [2.58, 12.05, 34.81], [2.58, 9.04, 34.82], [0.29, 1.39, 34.86], [0.31, 9.0, 32.52], [0.37, 12.07, 32.53], [2.62, 10.54, 32.53], [2.72, 12.12, 30.25], [2.43, 9.12, 30.25], [0.5, 1.54, 30.44]], "largest_force_eV_per_A": 0.012}, "notes_on_the_results": {"warnings": ["Ag₂SiO₃'s bare levels, and so the dipole, are those of its partly filled plane, and may be far from a real surface's. So may the line-up, where the crystals hardly bond.", "In r²SCAN's narrower gaps the two crystals' bands overlap, so charge that passes between them may make the offsets too small.", "The joined cell has rearranged, moving an atom of Ag in Ag₂SiO₃ by 3.0 Å and an atom of Mg in Mg₂Si by 1.3 Å, and another search could end elsewhere.", "The crystals have begun to react or mix, and the values include that. These atoms have lost at least half of their shortest bonds to their own crystal, and are bonded to the other: 1 Ag of Ag₂SiO₃ (from O to Mg)."]}, "run_times": ["structure search with the learned potential PET-MAD and D3 (156 atoms): 531 s on 16 vCPUs (AMD EPYC).", "r²SCAN+rVV10 potentials and edges of a bulk crystal in our DFT code, 2 runs (3 to 24 atoms): 5 to 16 s each on 16 vCPUs (AMD EPYC).", "HSE06 band edges of a bulk crystal in our DFT code (24 atoms): 9 s on 60 vCPUs (AMD EPYC).", "HSE06 band edges of a bulk crystal in our DFT code (3 atoms): 7 s on 16 vCPUs (AMD EPYC).", "r²SCAN+rVV10 relaxation of a slab in our DFT code, 5 runs (60 to 156 atoms): 54 to 672 s each on 16 vCPUs (AMD EPYC, Intel Xeon).", "r²SCAN+rVV10 single point of a slab in our DFT code, 5 runs (60 to 156 atoms): 55 to 386 s each on 16 vCPUs (AMD EPYC, Intel Xeon)."]}